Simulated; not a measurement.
{"material": "I4/mmm Ba₂ZnN₂(001) on I4/mmm Ca₄P₂O(001)", "family": "junctions of semiconductors and insulators", "design": {"substrate": "Ca4P2O", "film": "Ba2ZnN2", "fit": 1}, "method": "One abrupt interface between two stoichiometric slabs in vacuum, at 0 K, with the film strained to the substrate. Indices are on the axes of each space group's standard setting. Each crystal was relaxed beforehand in r²SCAN+rVV10 in VASP. The learned potential PET-MAD ranked its faces and endings, and with D3 chose the arrangement, and but for magnetic metals and some other magnets set the film's thinning and inner displacements and each slab's far face, which DFT holds as they are. r²SCAN+rVV10 in our DFT code (PAW, 480 eV, dipole correction) relaxed up to 6 Å on each side of the interface, and the same atoms of each slab alone, for up to three pairs of endings. The values are those of the pair with the highest work of separation less the cost of its two cuts, which is the potential's less what the bare slabs gain in DFT. Band edges are those of the unstrained bulk crystals in HSE06, plus any spin–orbit shift from r²SCAN in VASP, lined up by the atoms' potentials in each slab's middle, and followed to the interface along any field there.", "check_against_measurements": {"summary": "The valence offsets were compared with published measurements on 103 pairs, whatever face was measured, and the conduction offsets on 40, many of them derived from measured gaps. They were 0.91 and 0.93 eV off (root mean square). Half of the valence offsets were within 0.38 eV, but 19 missed by over 1 eV, and the worst by 3.9 eV. Sorted afterwards, those with a face that is said to be made neutral by a partly filled plane, or with a warning of a field, did no better than predicting no change, and those with a gap of over 6 eV were about 1.2 eV off. The work and the dipole are unchecked. About a fifth of the library was added after this comparison: most of its magnets, ordered alloys and semimetals, every crystal of over 24 atoms, and those with Pr, Nd or a noble gas.", "properties": {"valence offset": {"bar": "missed, with a mean error in a change of 0.92 eV, against a bar of 0.35 and 1.76 for predicting no change", "least_change_taken_as_resolved": "0.95 eV"}, "conduction offset": {"bar": "missed, with a mean error in a change of 0.70 eV, against a bar of 0.35 and 1.42 for predicting no change", "least_change_taken_as_resolved": "0.95 eV"}}}, "known_limit": "Our DFT code often warns that a k-mesh, which is shifted off Γ, lacks the crystal's symmetry. For 107 bulk crystals with that warning, the HSE06 gaps were within 0.1 eV of VASP's. Its effect on the slabs is untested.", "warnings": ["Nothing tests how far the two crystals would react in time, or whether this interface could be grown. Other faces, endings or oxygen contents can give very different values."], "caution": "Some of these results are doubtful; see the notes after them.", "substrate": {"formula": "Ca4P2O", "space_group": "I4/mmm", "lattice_lengths_A": [4.483, 4.483, 15.008], "face": "(001)", "cells_in_the_ending": 1, "outer_planes_before_relaxing": "Ca, P at 0.6 Å, Ca₂O at 2.6 Å", "on_the_relaxed_bare_face": "each element's outermost atom lies at a depth of 0.0 Å for Ca, 0.4 Å for P and 2.5 Å for O", "hse06_gap_eV": 2.04, "r2scan_rvv10_gap_without_spin_orbit_coupling_eV": 1.58, "spin_orbit_coupling_included": false, "bare_ionisation_energy_eV": 3.94, "bare_electron_affinity_eV": 1.91}, "film": {"formula": "Ba2ZnN2", "space_group": "I4/mmm", "lattice_lengths_A": [4.146, 4.146, 12.914], "face": "(001)", "cells_in_the_ending": 1, "outer_planes_before_relaxing": "BaN, Zn at 2.0 Å", "on_the_relaxed_bare_face": "each element's outermost atom lies at a depth of 0.0 Å for Ba, 0.4 Å for N and 2.2 Å for Zn", "note": "The lattice lengths are the unstrained crystal's, and the bare levels the strained film's.", "hse06_gap_eV": 1.18, "r2scan_rvv10_gap_without_spin_orbit_coupling_eV": 0.67, "spin_orbit_coupling_included": true, "bare_ionisation_energy_eV": 2.36, "bare_electron_affinity_eV": 1.17}, "fit": "5 cells of Ba₂ZnN₂(001) on 4 of Ca₄P₂O(001), with [120] along [010], in 80.4 Å² and 184 atoms; the film is strained by −3.3% and −3.3% in the plane and +3.0% along its normal", "values": {"valence_offset_eV": -0.21, "conduction_offset_eV": -1.06, "work_of_separation_J_per_m2": 0.79, "shortest_distance_across_A": 2.38, "interface_dipole_eV": -1.8, "alignment": "staggered (type II), with the lower conduction edge in Ba₂ZnN₂ and the higher valence edge in Ca₄P₂O"}, "standard_errors": {}, "definitions": {"valence_offset_eV": "The film's valence edge less the substrate's.", "conduction_offset_eV": "The film's conduction edge less the substrate's.", "work_of_separation_J_per_m2": "The energy to part the interface into two relaxed slabs, with the film still strained.", "shortest_distance_across_A": "The shortest distance between an atom of the substrate and one of the film.", "interface_dipole_eV": "How far joining raises the film's levels against the substrate's, from where a common vacuum level puts them."}, "search": ["the learned potential PET-MAD, with D3's dispersion, relaxed 32 placings, and has a work of separation of 0.81 J/m² for this one", "Ca₄P₂O ends, before relaxing and in one cell of its face, in Ca, P at 0.6 Å, Ca₂O at 2.6 Å", "Ba₂ZnN₂ ends, before relaxing and in one cell of its face, in BaN, Zn at 2.0 Å"], "other_endings": [], "bonding": "shortest distance across 2.38 Å (N–Ca, the film's atom first); contacts within 1.17 times their covalent radii and 0.7 Å of both atoms' shortest: N–Ca 5.0 per nm² at 2.38–2.40 Å, Ba–P 8.7 per nm² at 3.23–3.74 Å", "structure": {"cell_A": [[8.966, 0.0, 0.0], [0.0, 8.966, 0.0], [0.0, 0.0, 60.48]], "symbols": "Ca P Ca Ca O P Ca Ca P Ca Ca O P Ca Ca P Ca Ca O P Ca Ca P Ca Ca O P Ca Ca P Ca Ca O P Ca Ca P Ca Ca O P Ca Ca P Ca Ca O P Ca Ca P Ca Ca O P Ca Ca P Ca Ca O P Ca Ca P Ca Ca O P Ca Ca P Ca Ca O P Ca Ca P Ca Ca O P Ca Ba N Zn N Ba Ba N Zn N Ba Ba N Zn N Ba Ba N Zn N Ba Ba N Zn N Ba Ba N Zn N Ba Ba N Zn N Ba Ba N Zn N Ba Ba N Zn N Ba Ba N Zn N Ba Ba N Zn N Ba Ba N Zn N Ba Ba N Zn N Ba Ba N Zn N Ba Ba N Zn N Ba Ba N Zn N Ba Ba N Zn N Ba Ba N Zn N Ba Ba N Zn N Ba Ba N Zn N Ba", "substrate_atoms": 84, "positions_from_the_learned_potential_A": [[0.0, 0.01, 6.92], [2.24, 2.24, 7.37], [2.24, 8.96, 9.43], [8.96, 2.24, 9.43], [8.96, 8.96, 9.39], [2.24, 2.24, 11.49], [4.48, 4.48, 12.05], [2.24, 2.24, 14.35], [0.0, 0.0, 14.91], [0.0, 2.24, 16.95], [2.24, 0.0, 16.95], [2.24, 2.24, 16.95], [0.0, 0.0, 18.99], [2.24, 2.24, 19.55], [0.0, 0.0, 21.86], [2.24, 2.24, 22.42], [2.27, 8.91, 24.58], [0.04, 2.28, 24.34], [0.03, 0.04, 24.36], [2.26, 2.25, 26.46], [4.44, 3.85, 27.17], [0.0, 4.49, 6.92], [2.24, 6.72, 7.37], [2.24, 4.48, 9.43], [8.96, 6.72, 9.43], [8.96, 4.48, 9.39], [2.24, 6.72, 11.49], [4.48, 8.97, 12.05], [2.24, 6.72, 14.35], [0.0, 4.48, 14.91], [0.0, 6.72, 16.95], [2.24, 4.48, 16.95], [2.24, 6.72, 16.95], [0.0, 4.48, 18.99], [2.24, 6.72, 19.55], [0.0, 4.48, 21.86], [2.24, 6.72, 22.42], [2.21, 4.52, 24.57], [0.04, 6.76, 24.57], [8.92, 4.51, 24.36], [2.2, 6.7, 26.67], [5.17, 8.91, 27.2], [4.49, 0.01, 6.92], [6.72, 2.24, 7.37], [6.72, 8.96, 9.43], [4.48, 2.24, 9.43], [4.48, 8.96, 9.39], [6.72, 2.24, 11.49], [8.97, 4.48, 12.05], [6.72, 2.24, 14.35], [4.48, 0.0, 14.91], [4.48, 2.24, 16.95], [6.72, 0.0, 16.95], [6.72, 2.24, 16.95], [4.48, 0.0, 18.99], [6.72, 2.24, 19.55], [4.48, 0.0, 21.86], [6.72, 2.24, 22.42], [6.76, 8.92, 24.35], [4.45, 2.2, 24.35], [4.53, 8.93, 24.38], [6.74, 2.25, 26.41], [8.32, 4.56, 27.18], [4.49, 4.49, 6.92], [6.72, 6.72, 7.37], [6.72, 4.48, 9.43], [4.48, 6.72, 9.43], [4.48, 4.48, 9.39], [6.72, 6.72, 11.49], [8.97, 8.97, 12.05], [6.72, 6.72, 14.35], [4.48, 4.48, 14.91], [4.48, 6.72, 16.95], [6.72, 4.48, 16.95], [6.72, 6.72, 16.95], [4.48, 4.48, 18.99], [6.72, 6.72, 19.55], [4.48, 4.48, 21.86], [6.72, 6.72, 22.42], [6.69, 4.52, 24.34], [4.43, 6.69, 24.58], [4.46, 4.44, 24.39], [6.71, 6.71, 26.46], [0.08, 0.7, 27.2], [4.07, 3.17, 53.56], [3.17, 0.47, 53.09], [3.16, 0.48, 51.29], [3.15, 0.49, 49.47], [2.26, 6.76, 49.27], [3.16, 0.49, 46.8], [2.26, 6.76, 46.54], [4.05, 3.17, 44.72], [4.05, 3.17, 42.9], [3.16, 0.48, 42.64], [4.05, 3.18, 40.15], [3.16, 0.48, 39.9], [3.15, 0.48, 38.07], [3.15, 0.48, 36.25], [2.26, 6.76, 35.99], [3.15, 0.51, 33.53], [2.25, 6.77, 33.55], [4.14, 3.31, 31.32], [2.3, 6.73, 30.0], [2.89, 0.42, 29.34], [5.86, 8.55, 53.56], [4.96, 5.85, 53.09], [4.95, 5.86, 51.29], [4.94, 5.87, 49.47], [4.05, 3.17, 49.27], [4.95, 5.86, 46.8], [4.05, 3.17, 46.54], [5.84, 8.55, 44.72], [5.84, 8.55, 42.9], [4.95, 5.86, 42.64], [5.85, 8.55, 40.15], [4.95, 5.86, 39.9], [4.95, 5.86, 38.07], [4.95, 5.86, 36.25], [4.05, 3.17, 35.99], [4.98, 5.87, 33.53], [4.06, 3.19, 33.13], [5.71, 8.63, 31.33], [4.24, 3.46, 29.48], [4.99, 6.12, 29.36], [0.48, 1.37, 53.56], [8.55, 7.64, 53.09], [8.54, 7.65, 51.29], [8.53, 7.66, 49.47], [7.64, 4.97, 49.27], [8.54, 7.66, 46.8], [7.64, 4.96, 46.54], [0.46, 1.38, 44.72], [0.46, 1.38, 42.9], [8.54, 7.66, 42.64], [0.47, 1.38, 40.15], [8.54, 7.65, 39.9], [8.53, 7.66, 38.07], [8.53, 7.65, 36.25], [7.64, 4.97, 35.99], [8.51, 7.65, 33.52], [7.64, 4.96, 33.13], [0.39, 1.23, 31.33], [7.94, 4.79, 29.49], [8.69, 7.32, 29.28], [2.28, 6.75, 53.56], [1.38, 4.05, 53.09], [1.37, 4.07, 51.29], [1.35, 4.07, 49.47], [0.46, 1.38, 49.27], [1.36, 4.07, 46.8], [0.47, 1.38, 46.54], [2.26, 6.76, 44.72], [2.26, 6.76, 42.9], [1.36, 4.07, 42.64], [2.26, 6.76, 40.15], [1.36, 4.07, 39.9], [1.36, 4.07, 38.07], [1.36, 4.07, 36.25], [0.47, 1.38, 35.99], [1.37, 4.04, 33.52], [0.44, 1.38, 33.13], [2.28, 6.75, 31.76], [0.3, 1.06, 29.5], [1.69, 4.11, 29.31], [7.66, 4.96, 53.56], [6.76, 2.26, 53.09], [6.75, 2.27, 51.29], [6.73, 2.28, 49.47], [5.84, 8.55, 49.27], [6.74, 2.28, 46.8], [5.85, 8.55, 46.54], [7.64, 4.97, 44.72], [7.64, 4.96, 42.9], [6.74, 2.28, 42.64], [7.64, 4.97, 40.15], [6.74, 2.28, 39.9], [6.74, 2.28, 38.07], [6.74, 2.28, 36.25], [5.85, 8.55, 35.99], [6.74, 2.28, 33.54], [5.82, 8.57, 33.14], [7.79, 4.88, 31.33], [5.55, 8.72, 29.49], [6.76, 2.25, 29.65]], "relaxed_positions_A": [[0.0, 0.01, 6.92], [2.24, 2.24, 7.37], [2.24, 8.96, 9.43], [8.96, 2.24, 9.43], [8.96, 8.96, 9.39], [2.24, 2.24, 11.49], [4.48, 4.48, 12.05], [2.24, 2.24, 14.35], [0.0, 0.0, 14.91], [0.0, 2.24, 16.95], [2.24, 0.0, 16.95], [2.24, 2.24, 16.95], [0.0, 0.0, 18.99], [2.24, 2.24, 19.55], [0.0, 0.0, 21.86], [2.24, 2.24, 22.42], [2.27, 8.93, 24.57], [0.03, 2.28, 24.34], [0.03, 0.04, 24.39], [2.25, 2.25, 26.46], [4.42, 3.85, 27.14], [0.0, 4.49, 6.92], [2.24, 6.72, 7.37], [2.24, 4.48, 9.43], [8.96, 6.72, 9.43], [8.96, 4.48, 9.39], [2.24, 6.72, 11.49], [4.48, 8.97, 12.05], [2.24, 6.72, 14.35], [0.0, 4.48, 14.91], [0.0, 6.72, 16.95], [2.24, 4.48, 16.95], [2.24, 6.72, 16.95], [0.0, 4.48, 18.99], [2.24, 6.72, 19.55], [0.0, 4.48, 21.86], [2.24, 6.72, 22.42], [2.21, 4.52, 24.56], [0.04, 6.76, 24.56], [8.92, 4.51, 24.4], [2.23, 6.72, 26.68], [5.15, 8.9, 27.16], [4.49, 0.01, 6.92], [6.72, 2.24, 7.37], [6.72, 8.96, 9.43], [4.48, 2.24, 9.43], [4.48, 8.96, 9.39], [6.72, 2.24, 11.49], [8.97, 4.48, 12.05], [6.72, 2.24, 14.35], [4.48, 0.0, 14.91], [4.48, 2.24, 16.95], [6.72, 0.0, 16.95], [6.72, 2.24, 16.95], [4.48, 0.0, 18.99], [6.72, 2.24, 19.55], [4.48, 0.0, 21.86], [6.72, 2.24, 22.42], [6.76, 8.93, 24.34], [4.45, 2.2, 24.34], [4.53, 8.94, 24.41], [6.73, 2.25, 26.41], [8.33, 4.56, 27.15], [4.49, 4.49, 6.92], [6.72, 6.72, 7.37], [6.72, 4.48, 9.43], [4.48, 6.72, 9.43], [4.48, 4.48, 9.39], [6.72, 6.72, 11.49], [8.97, 8.97, 12.05], [6.72, 6.72, 14.35], [4.48, 4.48, 14.91], [4.48, 6.72, 16.95], [6.72, 4.48, 16.95], [6.72, 6.72, 16.95], [4.48, 4.48, 18.99], [6.72, 6.72, 19.55], [4.48, 4.48, 21.86], [6.72, 6.72, 22.42], [6.69, 4.52, 24.34], [4.45, 6.69, 24.57], [4.46, 4.44, 24.42], [6.73, 6.72, 26.46], [0.07, 0.67, 27.17], [4.07, 3.16, 53.57], [3.17, 0.46, 53.1], [3.16, 0.47, 51.29], [3.15, 0.48, 49.48], [2.26, 6.75, 49.28], [3.16, 0.48, 46.81], [2.26, 6.75, 46.55], [4.05, 3.16, 44.73], [4.05, 3.16, 42.91], [3.16, 0.47, 42.65], [4.06, 3.17, 40.16], [3.16, 0.47, 39.9], [3.16, 0.47, 38.08], [3.16, 0.47, 36.26], [2.26, 6.75, 36.0], [3.15, 0.5, 33.5], [2.27, 6.76, 33.55], [4.13, 3.3, 31.33], [2.28, 6.74, 30.0], [2.87, 0.42, 29.32], [5.87, 8.54, 53.57], [4.97, 5.84, 53.1], [4.96, 5.85, 51.29], [4.94, 5.86, 49.48], [4.05, 3.16, 49.28], [4.95, 5.86, 46.81], [4.06, 3.16, 46.55], [5.85, 8.54, 44.73], [5.85, 8.54, 42.91], [4.95, 5.85, 42.65], [5.85, 8.54, 40.16], [4.95, 5.85, 39.9], [4.95, 5.85, 38.08], [4.95, 5.85, 36.26], [4.06, 3.16, 36.0], [4.98, 5.86, 33.51], [4.08, 3.18, 33.14], [5.71, 8.62, 31.33], [4.23, 3.46, 29.5], [4.94, 6.13, 29.33], [0.49, 1.36, 53.57], [8.55, 7.63, 53.1], [8.54, 7.64, 51.29], [8.53, 7.65, 49.48], [7.64, 4.96, 49.28], [8.54, 7.65, 46.81], [7.64, 4.96, 46.55], [0.47, 1.37, 44.73], [0.47, 1.37, 42.91], [8.54, 7.65, 42.65], [0.47, 1.37, 40.16], [8.54, 7.64, 39.9], [8.54, 7.65, 38.08], [8.54, 7.64, 36.26], [7.64, 4.96, 36.0], [8.52, 7.64, 33.5], [7.66, 4.93, 33.15], [0.39, 1.24, 31.33], [7.93, 4.78, 29.51], [8.64, 7.33, 29.3], [2.28, 6.74, 53.57], [1.38, 4.04, 53.1], [1.37, 4.06, 51.29], [1.36, 4.06, 49.48], [0.47, 1.37, 49.28], [1.37, 4.06, 46.81], [0.47, 1.37, 46.55], [2.26, 6.75, 44.73], [2.26, 6.75, 42.91], [1.37, 4.06, 42.65], [2.26, 6.75, 40.16], [1.37, 4.06, 39.9], [1.36, 4.06, 38.08], [1.36, 4.06, 36.26], [0.47, 1.37, 36.0], [1.37, 4.04, 33.5], [0.45, 1.36, 33.15], [2.27, 6.75, 31.75], [0.29, 1.06, 29.51], [1.67, 4.12, 29.31], [7.66, 4.95, 53.57], [6.76, 2.25, 53.1], [6.75, 2.26, 51.29], [6.74, 2.27, 49.48], [5.85, 8.54, 49.28], [6.75, 2.27, 46.81], [5.85, 8.54, 46.55], [7.64, 4.96, 44.73], [7.64, 4.96, 42.91], [6.75, 2.27, 42.65], [7.64, 4.96, 40.16], [6.75, 2.27, 39.9], [6.74, 2.27, 38.08], [6.74, 2.27, 36.26], [5.85, 8.54, 36.0], [6.75, 2.27, 33.55], [5.84, 8.57, 33.14], [7.78, 4.87, 31.34], [5.54, 8.72, 29.5], [6.74, 2.25, 29.63]], "largest_force_eV_per_A": 0.077}, "notes_on_the_results": {"warnings": ["Alone, the slab of Ba₂ZnN₂ has states deep in its gap, as a face that isn't fully reconstructed does. Its bare levels, the dipole and the work may therefore be far from a real surface's, and so may the line-up where the crystals hardly bond.", "The joined cell has next to no gap in r²SCAN, so the offsets depend on how the states there are filled."]}, "run_times": ["structure search with the learned potential PET-MAD and D3 (184 atoms): 304 s on 16 vCPUs (AMD EPYC).", "r²SCAN+rVV10 potentials and edges of a bulk crystal in our DFT code, 2 runs (5 to 7 atoms): 5 s each on 16 vCPUs (AMD EPYC).", "HSE06 band edges of a bulk crystal in our DFT code, 2 runs (5 to 7 atoms): 6 to 9 s each on 16 vCPUs (AMD EPYC, Intel Xeon).", "r²SCAN+rVV10 relaxation of a slab in our DFT code, 2 runs (100 to 184 atoms): 1,111 to 5,116 s each on 16 vCPUs (Intel Xeon).", "r²SCAN+rVV10 single point of a slab in our DFT code (184 atoms): 1,802 s on 60 vCPUs (Intel Xeon).", "r²SCAN+rVV10 relaxation of a slab in our DFT code (84 atoms): 121 s on 16 vCPUs (Intel Xeon).", "r²SCAN+rVV10 single point of a slab in our DFT code (84 atoms): 251 s on 16 vCPUs (Intel Xeon).", "r²SCAN+rVV10 single point of a slab in our DFT code (100 atoms): 1,138 s on 16 vCPUs (Intel Xeon)."]}